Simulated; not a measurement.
{"material": "R3m GeTe(11-20) on I-42d CuGaTe₂(110)", "family": "junctions of semiconductors and insulators", "design": {"substrate": "CuGaTe2", "film": "GeTe", "fit": 1}, "method": "One abrupt interface between two stoichiometric slabs in vacuum, at 0 K, with the film strained to the substrate. Indices are on the axes of each space group's standard setting. Each crystal was relaxed beforehand in r²SCAN+rVV10 in VASP. The learned potential PET-MAD ranked its faces and endings, and with D3 chose the arrangement, and but for magnetic metals and some other magnets set the film's thinning and inner displacements and each slab's far face, which DFT holds as they are. r²SCAN+rVV10 in our DFT code (PAW, 480 eV, dipole correction) relaxed up to 6 Å on each side of the interface, and the same atoms of each slab alone, for up to three pairs of endings. The values are those of the pair with the highest work of separation less the cost of its two cuts, which is the potential's less what the bare slabs gain in DFT. Band edges are those of the unstrained bulk crystals in HSE06, plus any spin–orbit shift, lined up by the atoms' potentials in each slab's middle, and followed to the interface along any field there. The spin–orbit shifts of GeTe are HSE06's own, on that build. They're how far the whole zone's edges move, against the mean potential, when the coupling is turned on. The spin–orbit shifts of CuGaTe₂ are from r²SCAN in VASP.", "check_against_measurements": {"summary": "The valence offsets were compared with published measurements on 103 pairs, whatever face was measured, and the conduction offsets on 40, many of them derived from measured gaps. They were 0.91 and 0.93 eV off (root mean square). Half of the valence offsets were within 0.38 eV, but 19 missed by over 1 eV, and the worst by 3.9 eV. Sorted afterwards, those with a face that is said to be made neutral by a partly filled plane, or with a warning of a field, did no better than predicting no change, and those with a gap of over 6 eV were about 1.2 eV off. The work and the dipole are unchecked. About a fifth of the library was added after this comparison: most of its magnets, ordered alloys and semimetals, every crystal of over 24 atoms, and those with Pr, Nd or a noble gas.", "properties": {"valence offset": {"bar": "missed, with a mean error in a change of 0.92 eV, against a bar of 0.35 and 1.76 for predicting no change", "least_change_taken_as_resolved": "0.95 eV"}, "conduction offset": {"bar": "missed, with a mean error in a change of 0.70 eV, against a bar of 0.35 and 1.42 for predicting no change", "least_change_taken_as_resolved": "0.95 eV"}}}, "known_limit": "Our DFT code often warns that a k-mesh, which is shifted off Γ, lacks the crystal's symmetry. For 107 bulk crystals with that warning, the HSE06 gaps were within 0.1 eV of VASP's. Its effect on the slabs is untested.", "warnings": ["Nothing tests how far the two crystals would react in time, or whether this interface could be grown. Other faces, endings or oxygen contents can give very different values."], "caution": "Some of these results are doubtful; see the notes after them.", "substrate": {"formula": "CuGaTe2", "space_group": "I-42d", "lattice_lengths_A": [6.003, 6.003, 11.971], "face": "(110)", "cells_in_the_ending": 1, "outer_planes_before_relaxing": "CuGaTe₂, CuGaTe₂ at 2.2 Å", "on_the_relaxed_bare_face": "each element's outermost atom lies at a depth of 0.0 Å for Te, 0.9 Å for Ga and 0.9 Å for Cu", "hse06_gap_eV": 1.2, "r2scan_rvv10_gap_without_spin_orbit_coupling_eV": 0.78, "spin_orbit_coupling_included": true, "bare_ionisation_energy_eV": 4.98, "bare_electron_affinity_eV": 3.78}, "film": {"formula": "GeTe", "space_group": "R3m", "lattice_lengths_A": [4.177, 4.177, 10.751], "face": "(11-20)", "cells_in_the_ending": 1, "outer_planes_before_relaxing": "GeTe, GeTe at 2.1 Å", "on_the_relaxed_bare_face": "each element's outermost atom lies at a depth of 0.0 Å for Te and 0.2 Å for Ge", "note": "The lattice lengths are the unstrained crystal's, and the bare levels the strained film's.", "hse06_gap_eV": 0.6, "r2scan_rvv10_gap_without_spin_orbit_coupling_eV": 0.55, "spin_orbit_coupling_included": true, "bare_ionisation_energy_eV": 4.6, "bare_electron_affinity_eV": 4.0}, "fit": "2 cells of GeTe(11-20) on 1 of CuGaTe₂(110), with [1-102] along [1-11], in 50.8 Å² and 88 atoms; the film is strained by +1.4% and −3.4% in the plane and +0.4% along its normal", "values": {"valence_offset_eV": 0.37, "conduction_offset_eV": -0.23, "work_of_separation_J_per_m2": 0.7, "shortest_distance_across_A": 2.64, "interface_dipole_eV": -0.01, "alignment": "straddling (type I), with the lower conduction edge in GeTe and the higher valence edge in GeTe"}, "standard_errors": {}, "definitions": {"valence_offset_eV": "The film's valence edge less the substrate's.", "conduction_offset_eV": "The film's conduction edge less the substrate's.", "work_of_separation_J_per_m2": "The energy to part the interface into two relaxed slabs, with the film still strained.", "shortest_distance_across_A": "The shortest distance between an atom of the substrate and one of the film.", "interface_dipole_eV": "How far joining raises the film's levels against the substrate's, from where a common vacuum level puts them."}, "search": ["the learned potential PET-MAD, with D3's dispersion, relaxed 32 placings, and has a work of separation of 0.70 J/m² for this one", "CuGaTe₂ ends, before relaxing and in one cell of its face, in CuGaTe₂, CuGaTe₂ at 2.2 Å", "GeTe ends, before relaxing and in one cell of its face, in GeTe, GeTe at 2.1 Å"], "other_endings": [], "bonding": "shortest distance across 2.64 Å (Te–Cu, the film's atom first); contacts within 1.17 times their covalent radii and 0.7 Å of both atoms' shortest: Te–Cu 2.0 per nm² at 2.64 Å, Te–Ga 2.0 per nm² at 2.66 Å, Ge–Te 2.0 per nm² at 2.89 Å", "structure": {"cell_A": [[7.338, 0.0, 0.0], [-2.427, 6.925, 0.0], [0.0, 0.0, 60.48]], "symbols": "Te Cu Ga Te Te Cu Ga Te Te Cu Ga Te Te Cu Ga Te Te Cu Ga Te Te Cu Ga Te Te Cu Ga Te Te Cu Ga Te Te Cu Ga Te Te Cu Ga Te Te Cu Ga Te Ge Te Ge Te Ge Te Ge Te Ge Te Ge Te Ge Te Ge Te Ge Te Ge Te Ge Te Ge Te Ge Te Ge Te Ge Te Ge Te Ge Te Ge Te Ge Te Ge Te Ge Te Ge Te", "substrate_atoms": 44, "positions_from_the_learned_potential_A": [[-0.09, 2.7, 8.1], [2.1, 3.82, 8.79], [6.86, 0.21, 8.76], [2.34, 6.11, 7.81], [3.66, 2.52, 10.26], [1.43, 6.84, 10.11], [6.1, 3.53, 10.29], [-1.1, 6.15, 10.35], [2.49, 6.08, 12.34], [-0.0, 0.01, 12.4], [2.46, 3.44, 12.41], [-0.03, 2.58, 12.46], [-1.23, 6.02, 14.48], [-1.21, 3.46, 14.53], [3.67, -0.0, 14.53], [3.7, 2.64, 14.58], [0.04, 2.64, 16.6], [2.46, 3.46, 16.65], [0.0, 0.0, 16.65], [2.43, 6.02, 16.7], [3.65, 2.56, 18.73], [3.67, -0.0, 18.78], [-1.21, 3.46, 18.78], [-1.18, 6.1, 18.82], [2.49, 6.1, 20.85], [0.0, 0.0, 20.9], [2.46, 3.46, 20.9], [-0.02, 2.56, 20.95], [-1.23, 6.02, 22.97], [-1.21, 3.46, 23.02], [3.67, -0.0, 23.02], [3.7, 2.64, 23.07], [0.05, 2.64, 25.08], [2.47, 3.47, 25.14], [0.0, 0.0, 25.15], [2.44, 6.02, 25.19], [3.69, 2.55, 27.18], [3.66, 0.01, 27.25], [-1.19, 3.49, 27.26], [-1.18, 6.12, 27.33], [2.32, 6.12, 29.42], [4.79, 6.9, 29.36], [2.54, 3.51, 29.32], [0.01, 2.58, 29.42], [0.7, 4.49, 52.4], [3.38, 2.59, 52.67], [4.44, 4.38, 50.79], [2.16, 6.09, 50.57], [0.61, 4.39, 48.29], [3.34, 2.59, 48.36], [4.32, 4.27, 46.32], [2.12, 6.07, 46.32], [0.65, 4.27, 44.22], [3.34, 2.6, 44.22], [4.32, 4.27, 42.13], [2.12, 6.07, 42.12], [0.65, 4.27, 40.03], [3.34, 2.6, 40.03], [4.32, 4.27, 37.93], [2.12, 6.07, 37.93], [0.64, 4.28, 35.87], [3.34, 2.61, 35.86], [4.42, 4.4, 33.6], [2.15, 6.08, 33.73], [0.67, 4.42, 31.81], [3.4, 2.56, 31.65], [5.59, 1.03, 52.4], [-1.51, 6.06, 52.67], [1.98, 0.92, 50.79], [-0.3, 2.63, 50.57], [5.49, 0.92, 48.29], [-1.54, 6.06, 48.36], [1.87, 0.8, 46.32], [-0.33, 2.6, 46.32], [5.54, 0.8, 44.22], [-1.54, 6.07, 44.22], [1.87, 0.8, 42.13], [-0.33, 2.6, 42.12], [5.54, 0.8, 40.03], [-1.54, 6.07, 40.03], [1.87, 0.8, 37.93], [-0.33, 2.6, 37.93], [5.5, 0.86, 35.9], [-1.53, 6.06, 35.83], [1.89, 0.84, 33.66], [-0.32, 2.62, 33.74], [5.6, 0.79, 31.68], [-1.51, 6.06, 31.65]], "relaxed_positions_A": [[-0.09, 2.7, 8.1], [2.1, 3.82, 8.79], [6.86, 0.21, 8.76], [2.34, 6.11, 7.81], [3.66, 2.52, 10.26], [1.43, 6.84, 10.11], [6.1, 3.53, 10.29], [-1.1, 6.15, 10.35], [2.49, 6.08, 12.34], [0.0, 0.01, 12.4], [2.46, 3.44, 12.41], [-0.03, 2.58, 12.46], [-1.23, 6.02, 14.48], [-1.21, 3.46, 14.53], [3.67, 0.0, 14.53], [3.7, 2.64, 14.58], [0.04, 2.64, 16.6], [2.46, 3.46, 16.65], [0.0, 0.0, 16.65], [2.43, 6.02, 16.7], [3.65, 2.56, 18.73], [3.67, 0.0, 18.78], [-1.21, 3.46, 18.78], [-1.18, 6.1, 18.82], [2.49, 6.1, 20.85], [0.0, 0.0, 20.9], [2.46, 3.46, 20.9], [-0.02, 2.56, 20.95], [-1.23, 6.02, 22.97], [-1.21, 3.46, 23.02], [3.67, 0.0, 23.02], [3.7, 2.64, 23.07], [0.05, 2.64, 25.09], [2.47, 3.47, 25.13], [0.01, -0.0, 25.15], [2.44, 6.02, 25.19], [3.7, 2.55, 27.16], [3.68, 0.01, 27.25], [-1.18, 3.48, 27.25], [-1.17, 6.11, 27.32], [2.34, 6.12, 29.41], [4.81, 6.91, 29.35], [2.55, 3.51, 29.3], [0.03, 2.59, 29.42], [0.69, 4.49, 52.38], [3.36, 2.6, 52.64], [4.42, 4.39, 50.76], [2.14, 6.1, 50.55], [0.59, 4.39, 48.26], [3.32, 2.6, 48.34], [4.31, 4.27, 46.29], [2.11, 6.07, 46.29], [0.64, 4.27, 44.2], [3.32, 2.61, 44.19], [4.31, 4.27, 42.1], [2.11, 6.07, 42.1], [0.64, 4.27, 40.0], [3.32, 2.61, 40.0], [4.31, 4.27, 37.91], [2.11, 6.07, 37.9], [0.61, 4.28, 35.86], [3.32, 2.62, 35.85], [4.42, 4.38, 33.59], [2.11, 6.1, 33.71], [0.66, 4.41, 31.83], [3.35, 2.58, 31.66], [5.57, 1.03, 52.38], [-1.52, 6.06, 52.64], [1.97, 0.93, 50.76], [-0.31, 2.63, 50.55], [5.47, 0.93, 48.26], [-1.56, 6.06, 48.34], [1.85, 0.81, 46.29], [-0.35, 2.61, 46.29], [5.52, 0.81, 44.2], [-1.56, 6.07, 44.19], [1.85, 0.81, 42.1], [-0.35, 2.61, 42.1], [5.52, 0.81, 40.0], [-1.56, 6.07, 40.0], [1.85, 0.81, 37.91], [-0.35, 2.61, 37.9], [5.48, 0.87, 35.91], [-1.56, 6.07, 35.83], [1.87, 0.82, 33.66], [-0.35, 2.64, 33.72], [5.56, 0.79, 31.69], [-1.54, 6.07, 31.65]], "largest_force_eV_per_A": 0.037}, "notes_on_the_results": {"warnings": ["The comparison with measurements had no search of the whole zone, and took every spin–orbit shift from r²SCAN, so it doesn't test how the edges of GeTe are found here."]}, "run_times": ["structure search with the learned potential PET-MAD and D3 (88 atoms): 128 s on 16 vCPUs (Intel Xeon).", "r²SCAN+rVV10 potentials and edges of a bulk crystal in our DFT code, 2 runs (2 to 8 atoms): 8 to 11 s each on 16 vCPUs (AMD EPYC).", "HSE06 band edges of a bulk crystal in our DFT code, 2 runs (2 to 8 atoms): 11 to 24 s each on 16 vCPUs (AMD EPYC, Intel Xeon).", "r²SCAN+rVV10 relaxation of a slab in our DFT code, 3 runs (44 to 88 atoms): 28 to 87 s each on 16 vCPUs (AMD EPYC).", "r²SCAN+rVV10 single point of a slab in our DFT code, 3 runs (44 to 88 atoms): 34 to 253 s each on 16 vCPUs (AMD EPYC, Intel Xeon).", "HSE06 band edges of CuGaTe₂, at listed points and over the zone, in our DFT code (8 atoms): 24 s on 16 vCPUs (AMD EPYC).", "HSE06 band edges of GeTe, at listed points and over the zone, in our DFT code (2 atoms): 11 s on 16 vCPUs (AMD EPYC).", "HSE06 band edges of GeTe over the zone, without and with spin–orbit coupling, each started from r²SCAN, in our DFT code (2 atoms): 110 s on 16 vCPUs (Intel Xeon)."]}